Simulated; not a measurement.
{"property": "how strain changes a point defect's energies", "host": "α-Al2O3", "formula": "Al2O3", "defect": "an interstitial Ta", "symbol": "Ta_i", "method": "Plane-wave PAW DFT, in a supercell of 190 sites with one k-point away from Γ, Gaussian smearing of 0.01 eV and no symmetry, at 0 K and without vibrations, dispersion or spin–orbit coupling. Each charge starts from its own lowest site, structure and spin, which a search of many sites, rebonded shapes and random moves had found in r²SCAN and HSE06, without strain. HSE06 relaxed the atoms to 0.005 eV/Å without strain, and to 0.01 at each strain of the series. DD-r²SCAN and r²SCAN each moved the atoms again, without strain. Each method has its own lattice and elastic constants, and its cutoff's middle is 510 eV in HSE06, 570 eV in DD-r²SCAN and 570 eV in r²SCAN. DD-r²SCAN is a dielectric-dependent global hybrid on r²SCAN, whose 32.2% of exact exchange is the inverse of r²SCAN's optical permittivity. G₀W₀ gives only the slope of the host's gap, on r²SCAN's orbitals and lattice and among 4×4×4 k-points. Each relaxed cell was searched for lower electronic states, with an open shell's net spin held. A strained one starts from the unstrained structure and magnetic order, so another form may come lower under strain. Dipoles come from the stress less the perfect supercell's, averaged over the defect's own symmetry. Charged formation energies have Kumagai and Oba's correction, with r²SCAN's static permittivity and its slope in the strain. Their dipoles take the band edge's own slope, in place of the program's estimated offset.", "known_error": "Against measurements, and as a share of their mean size, HSE06 missed the volumes of 12 dopants in Si, Ge, GaAs and diamond by 20% on average, the pressure shifts of 16 levels in Si, Ge, GaAs and InP by 19%, and the traceless dipoles of 6 defects in Si and diamond by 26%, with every clear sign right. Most of those levels' shifts are largely the band's own. No other host was checked, and so no oxide or nitride.", "definitions": "Strain and stress are positive in tension. The conventional cell's a lies along x and its b in the plane of x and y, and tensors are listed as xx, yy, zz, yz, xz and xy. The elastic dipole is minus the formation energy's slope in the strain, with the atoms' chemical potentials fixed. The relaxation volume is that energy's slope in the pressure, where 1 Å³ is 6.24 meV/GPa. It's the crystal's change of volume at a fixed number of sites. An atom's listed neighbours are only its nearest, and may leave out bonds that are over about a tenth longer. A charged defect's values depend on where its electrons go, and have the Fermi level tied to the valence band's top unless they name the conduction band. Where a strain splits either edge, dipoles and slopes take its mean, while the series takes the highest valence state and the lowest conduction one. Under biaxial strain the crystal is a film on the named plane with a free face, and under uniaxial stress a bar along the named direction with free sides, both by linear elasticity. The values hold only for the printed form and its copies under the host's symmetry. Any form on an unlike site or along an unlike bond wasn't strained, though it can lie close in energy and have slopes of the other sign.", "notes": ["At the charge +4: The search met a lower arrangement of the same atoms, as another defect or with the host rebuilt, so this one is only metastable.", "At the charge +4: The search had doubts of its own about this state, such as a rearranged host or a poor fit to a point charge.", "By the search it can also take the charge -2 and 0, at which it wasn't strained.", "All the methods share a supercell and k-point that needn't have the host's symmetry. Where an unpaired electron has nearly equal orbitals to choose from, that can pick one or turn the dipole."], "host_crystal": {"space_group": "R-3c", "a_b_c_Å": {"HSE06": [4.753, 4.753, 12.98], "DD-r²SCAN": [4.719, 4.719, 12.89], "r²SCAN": [4.759, 4.759, 12.996]}, "volume_per_atom_Å3": {"HSE06": 8.46, "DD-r²SCAN": 8.29, "r²SCAN": 8.5}, "bulk_modulus_GPa": {"HSE06": 258, "DD-r²SCAN": 277, "r²SCAN": 255}, "elastic_constants_in_HSE06_GPa": {"C11": 500, "C12": 166, "C13": 121, "C14": 21, "C24": -21, "C33": 503, "C44": 150, "C56": 21, "C66": 167}, "band_gap_eV": {"HSE06": 8.17, "DD-r²SCAN": 10.51, "r²SCAN": 7.15}, "gap_under_pressure_meV_per_GPa": {"HSE06": 51.3, "DD-r²SCAN": 50.2, "r²SCAN": 49.6, "G₀W₀": 56.8}, "dipole_to_add_per_unit_charge_for_the_conduction_band_in_HSE06_eV": [17.6, 17.6, 5.3, 0.0, 0.0, 0.0]}, "states": [{"charge": 4, "net_spin_μB": 1, "structure_in_HSE06": {"point_group_within_0.04_Å": "3", "in_words": "One Ta has 3 O at 1.86 Å, 3 O at 2.27 Å and 1 Al at 2.52 Å, and lies 0.77 Å from a site of Al, which in the perfect crystal has 6 neighbours at a mean 1.91 Å. One Al lies between the sites, with 6 O at 1.86 to 1.90 Å, 1 Al at 2.33 Å and 1 Ta at 2.52 Å. One Al lies between the sites, with 3 O at 1.78 Å and 1 Al at 2.53 Å. A site of Al, which in the perfect crystal has 6 neighbours at a mean 1.91 Å, is empty, with 3 O at 1.91 Å and 3 O at 2.20 Å from its middle. The host's other largest moves are O by 0.32 Å, O by 0.32 Å and O by 0.32 Å. The largest moments, in μB, are 0.62 on Ta.", "nearest_atoms_Å": ["Al 0.00 0.00 2.58", "Al 0.00 0.00 -3.17", "Ta 0.00 0.00 -0.64", "O 0.77 1.53 2.09", "O -1.71 -0.10 2.09", "O 0.94 -1.43 2.09", "O -0.92 1.51 -0.07", "O 0.85 1.37 -2.25", "O -1.61 0.05 -2.25", "O 0.76 -1.42 -2.25", "O -0.85 -1.55 -0.07", "O 1.77 0.04 -0.07", "O -0.79 -1.28 -4.33", "O 1.50 -0.04 -4.33", "O -0.71 1.32 -4.33", "Al 0.00 0.00 -5.50", "Al 0.00 0.00 5.11"]}, "Bader_charges_and_volumes_in_HSE06": "Ta +2.51 e and 10.4 Å³; Al +2.57 e and 2.9 Å³; Al +2.57 e and 3.3 Å³; the perfect host's Al +2.59 e and 3.1 Å³; the perfect host's O -1.72 e and 12.0 Å³", "elastic_dipole_eV": {"HSE06": [26.4, 26.4, 67.5, 0.0, 0.0, 0.0], "DD-r²SCAN": [27.5, 27.5, 70.1, 0.0, 0.0, 0.0], "r²SCAN": [27.1, 27.1, 67.3, 0.0, 0.0, 0.0]}, "relaxation_volume_Å3": {"HSE06": 25.6, "DD-r²SCAN": 24.7, "r²SCAN": 25.9}, "relaxation_volume_with_the_Fermi_level_at_the_conduction_band_Å3": {"HSE06": 58.4, "DD-r²SCAN": 56.9, "r²SCAN": 57.8}, "slopes_of_the_formation_energy": {"meV_per_%_of_biaxial_strain": {"(0 0 1)": {"HSE06": -203, "DD-r²SCAN": -212, "r²SCAN": -224}}, "meV_per_%_of_strain_under_uniaxial_stress": {"[1 0 0]": {"HSE06": -71, "DD-r²SCAN": -75, "r²SCAN": -79}}}}, {"charge": 3, "net_spin_μB": 0, "structure_in_HSE06": {"point_group_within_0.1_Å": "3", "in_words": "One Ta has 3 O at 1.89 Å, 3 O at 2.29 Å and 2 Al at 2.47 to 2.51 Å, and lies 0.74 Å from a site of Al, which in the perfect crystal has 6 neighbours at a mean 1.91 Å. One Al lies between the sites, with 6 O at 1.87 to 1.90 Å, 1 Al at 2.36 Å and 1 Ta at 2.51 Å. The host's other largest moves are Al by 0.57 Å, O by 0.36 Å, O by 0.36 Å and O by 0.36 Å.", "nearest_atoms_Å": ["Al 0.00 0.00 -1.26", "Ta 0.00 0.00 1.26", "O 0.88 1.38 -0.35", "O -1.63 0.07 -0.35", "O 0.76 -1.45 -0.35", "O -0.91 1.57 1.78", "O -0.91 -1.57 1.78", "O 1.81 0.00 1.78", "O -0.80 -1.28 -2.42", "O 1.51 -0.05 -2.42", "O -0.71 1.33 -2.42", "Al 0.00 0.00 -3.62", "Al 0.00 0.00 3.73"]}, "Bader_charges_and_volumes_in_HSE06": "Ta +1.86 e and 11.7 Å³; Al +2.57 e and 2.9 Å³", "elastic_dipole_eV": {"HSE06": [30.2, 30.2, 62.7, 0.0, 0.0, 0.0], "DD-r²SCAN": [31.8, 31.8, 64.6, 0.0, 0.0, 0.0], "r²SCAN": [30.6, 30.6, 63.0, 0.0, 0.0, 0.0]}, "relaxation_volume_Å3": {"HSE06": 26.0, "DD-r²SCAN": 25.1, "r²SCAN": 26.4}, "relaxation_volume_with_the_Fermi_level_at_the_conduction_band_Å3": {"HSE06": 50.6, "DD-r²SCAN": 49.3, "r²SCAN": 50.3}, "slopes_of_the_formation_energy": {"meV_per_%_of_biaxial_strain": {"(0 0 1)": {"HSE06": -302, "DD-r²SCAN": -324, "r²SCAN": -314}}, "meV_per_%_of_strain_under_uniaxial_stress": {"[1 0 0]": {"HSE06": -106, "DD-r²SCAN": -114, "r²SCAN": -111}}}}, {"charge": 1, "net_spin_μB": 2, "structure_in_HSE06": {"point_group_within_0.04_Å": "-3", "in_words": "One Ta lies between the sites, with 6 O at 2.15 Å, 2 Al at 2.30 Å and 6 Al at 2.87 Å. The host's other largest moves are Al by 0.38 Å and Al by 0.37 Å. The largest moments, in μB, are 1.30 on Ta.", "nearest_atoms_Å": ["Ta 0.00 0.00 0.00", "O -1.01 -1.56 -1.08", "O 1.01 1.56 1.08", "O 1.86 -0.10 -1.08", "O -1.86 0.10 1.08", "O -0.84 1.66 -1.08", "O 0.84 -1.66 1.08", "Al 0.00 0.00 2.30", "Al 0.00 0.00 -2.30", "Al -0.03 2.86 0.24", "Al 0.03 -2.86 -0.24", "Al -2.46 -1.46 0.24", "Al 2.49 -1.40 0.24", "Al 2.46 1.46 -0.24", "Al -2.49 1.40 -0.24"]}, "Bader_charges_and_volumes_in_HSE06": "Ta +0.75 e and 13.5 Å³", "elastic_dipole_eV": {"HSE06": [33.8, 33.8, 41.5, 0.0, 0.0, 0.0], "DD-r²SCAN": [35.3, 35.3, 42.7, 0.0, 0.0, 0.0], "r²SCAN": [34.5, 34.5, 41.7, 0.0, 0.0, 0.0]}, "relaxation_volume_Å3": {"HSE06": 22.7, "DD-r²SCAN": 21.9, "r²SCAN": 23.3}, "relaxation_volume_with_the_Fermi_level_at_the_conduction_band_Å3": {"HSE06": 31.0, "DD-r²SCAN": 30.0, "r²SCAN": 31.2}, "slopes_of_the_formation_energy": {"meV_per_%_of_biaxial_strain": {"(0 0 1)": {"HSE06": -476, "DD-r²SCAN": -499, "r²SCAN": -494}}, "meV_per_%_of_strain_under_uniaxial_stress": {"[1 0 0]": {"HSE06": -167, "DD-r²SCAN": -176, "r²SCAN": -174}}}}], "levels": [{"transition": "(+4/+3)", "above_the_valence_band_eV": {"HSE06": 3.85, "DD-r²SCAN": 5.09, "r²SCAN": 3.04}, "growth_of_its_distance_from_the_valence_band_meV_per_GPa": {"HSE06": 3, "DD-r²SCAN": 3, "r²SCAN": 3}, "growth_of_its_distance_from_the_conduction_band_meV_per_GPa": {"HSE06": 49, "DD-r²SCAN": 47, "r²SCAN": 47}}, {"transition": "(+3/+1)", "above_the_valence_band_eV": {"HSE06": 5.27, "DD-r²SCAN": 6.34, "r²SCAN": 4.5}, "growth_of_its_distance_from_the_valence_band_meV_per_GPa": {"HSE06": -10, "DD-r²SCAN": -10, "r²SCAN": -10}, "growth_of_its_distance_from_the_conduction_band_meV_per_GPa": {"HSE06": 61, "DD-r²SCAN": 60, "r²SCAN": 59}}], "agreement_of_the_methods": "Each of the defect's volumes and slopes has 3 methods. Of the 15 that aren't close to zero, they agree on every sign, and their range is a median 5% of the largest size. They agree on the order of the charges' volumes.", "series_in_HSE06": {"hydrostatic_pressure": {"volume_change_%": [-1.5, 0.0, 1.5], "pressure_GPa": [3.99, 0.0, -3.74], "band_gap_eV": [8.369, 8.17, 7.973], "charge_+4": {"change_in_formation_energy_meV": [616, 0, -602], "the_same_at_the_conduction_band_meV": [1412, 0, -1390], "mean_distance_from_Ta_to_its_3_nearest_O_Å": [1.856, 1.861, 1.866]}, "charge_+3": {"change_in_formation_energy_meV": [630, 0, -613], "the_same_at_the_conduction_band_meV": [1227, 0, -1204], "mean_distance_from_Ta_to_its_3_nearest_O_Å": [1.884, 1.888, 1.891]}, "charge_+1": {"change_in_formation_energy_meV": [554, 0, -544], "the_same_at_the_conduction_band_meV": [753, 0, -742], "mean_distance_from_Ta_to_its_6_nearest_O_Å": [2.14, 2.148, 2.156]}, "(+4/+3)_above_the_valence_band_eV": [3.865, 3.851, 3.84], "(+3/+1)_above_the_valence_band_eV": [5.236, 5.274, 5.308]}, "biaxial_strain_on_(0 0 1)": {"strain_%": [-2.0, -1.0, 0.0, 1.0, 2.0], "stress_GPa": [-13.01, -6.29, 0.0, 5.88, 11.37], "volume_change_per_unit_strain": 1.52, "band_gap_eV": [8.594, 8.408, 8.17, 7.843, 7.519], "rise_of_the_valence_top_beyond_its_mean_slope_meV": [222, 88, 0, -2, -6], "charge_+4": {"change_in_formation_energy_meV": [1295, 544, 0, -181, -352], "the_same_at_the_conduction_band_meV": [2991, 1496, 0, -1489, -2956], "mean_distance_from_Ta_to_its_3_nearest_O_Å": [1.853, 1.857, 1.861, 1.866, 1.871]}, "charge_+3": {"change_in_formation_energy_meV": [1318, 574, 0, -290, -564], "the_same_at_the_conduction_band_meV": [2590, 1288, 0, -1271, -2517], "mean_distance_from_Ta_to_its_3_nearest_O_Å": [1.875, 1.881, 1.888, 1.894, 1.9]}, "charge_+1": {"change_in_formation_energy_meV": [1198, 572, 0, -471, -928], "the_same_at_the_conduction_band_meV": [1622, 809, 0, -798, -1579], "mean_distance_from_Ta_to_its_6_nearest_O_Å": [2.131, 2.14, 2.148, 2.157, 2.166]}, "(+4/+3)_above_the_valence_band_eV": [3.874, 3.882, 3.851, 3.742, 3.64], "(+3/+1)_above_the_valence_band_eV": [5.214, 5.272, 5.274, 5.183, 5.092]}, "uniaxial_stress_along_[1 0 0]": {"strain_%": [-1.0, 0.0, 1.0], "stress_GPa": [-4.3, 0.0, 4.23], "volume_change_per_unit_strain": 0.53, "band_gap_eV": [8.242, 8.17, 8.053], "rise_of_the_valence_top_beyond_its_mean_slope_meV": [40, 0, 0], "charge_+4": {"change_in_formation_energy_meV": [224, 0, -66], "the_same_at_the_conduction_band_meV": [512, 0, -534], "mean_distance_from_Ta_to_its_3_nearest_O_Å": [1.859, 1.861, 1.862]}, "charge_+3": {"change_in_formation_energy_meV": [227, 0, -104], "the_same_at_the_conduction_band_meV": [443, 0, -455], "mean_distance_from_Ta_to_its_3_nearest_O_Å": [1.885, 1.888, 1.89]}, "charge_+1": {"change_in_formation_energy_meV": [203, 0, -173], "the_same_at_the_conduction_band_meV": [275, 0, -290], "mean_distance_from_Ta_to_its_6_nearest_O_Å": [2.145, 2.148, 2.151]}, "(+4/+3)_above_the_valence_band_eV": [3.854, 3.851, 3.814], "(+3/+1)_above_the_valence_band_eV": [5.262, 5.274, 5.239]}}, "run_times": ["HSE06 relaxation and search for lower states of the perfect supercell, in the DFT code (190 atoms): 35 s on one H200.", "HSE06 relaxation and search for lower states, in the DFT code, 3 runs (191 atoms): 29 to 34 s each on one H100.", "HSE06 relaxations and searches for lower states under strain of the perfect supercell, in the DFT code (190 atoms): 43 s on one H100.", "HSE06 relaxations and searches for lower states under strain of the perfect supercell, in the DFT code, 2 runs (190 atoms): 41 to 74 s each on one H200.", "HSE06 relaxations and searches for lower states under strain, in the DFT code, 3 runs (191 atoms): 164 to 191 s each on one H100.", "DD-r²SCAN relaxation and search for lower states of the perfect supercell, in the DFT code (190 atoms): 36 s on one H200.", "DD-r²SCAN relaxation and search for lower states, in the DFT code, 3 runs (191 atoms): 42 to 47 s each on one H100.", "r²SCAN relaxation and search for lower states of the perfect supercell, in the DFT code (190 atoms): 118 s on 8 vCPUs (AMD EPYC).", "r²SCAN relaxation and search for lower states, in the DFT code, 3 runs (191 atoms): 245 to 680 s each on 8 vCPUs (AMD EPYC 9755, Intel Xeon)."]}